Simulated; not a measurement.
{"series": "Diffusion of N along grain boundaries of Cu (fcc)", "what_changes": "the boundary", "about": "These values are gathered from the members' own records, and the series may have further members that aren't given here. A pair of members is compared in the methods that have both. The methods disagree on it if two put it in opposite orders, each by more than any stated margin, and it's otherwise too close to tell if one is within that margin. Signs are counted likewise. A percentage is null where the mean size is within the margin. Agreement between methods doesn't show that they're right.", "quantities": [{"quantity": "activation energy in the easiest direction, in eV", "methods_and_checks": ["r²SCAN forms and saddles in the DFT code, from a learned potential's search, with the other methods as single points on those structures, scaled to their own lattices. They're at 0 K, with one defect in a small periodic cell. Each activation energy counts from the lowest state in its own cell, so a boundary that binds the mover can have a higher one than the crystal and still carry more. H, B, C, N and O were made to travel only as interstitials. This sort missed its lab check, of activation energies in metals. Differences between guests in one metal were off by 0.41 eV, or 148% of their measured size. Differences between metals' self-diffusion were off by 0.50 eV, or 54% of their measured size. Most guests' measurements are of the triple product, which includes segregation, and were compared with the route's top over the guest in the perfect crystal. The median of three of our higher-energy boundaries stood for a polycrystal. Each was taken in its easiest direction, though a real polycrystal needs the harder ones too."], "members": [{"member": "Σ3 (111)[1-10] symmetric tilt boundary", "r²SCAN": 1.08, "PBEsol": 1.1, "RPBE": 0.95}, {"member": "Σ11 (113)[1-10] symmetric tilt boundary", "r²SCAN": 0.99, "PBEsol": 1.01, "RPBE": 0.83}, {"member": "Σ7 (111) twist boundary", "note": "For N as an interstitial, at the boundary: at its highest point in either direction the two sides have sheared by 0.5 Å, which one defect couldn't do to a wide boundary, so that barrier may depend on the cell's width.", "r²SCAN": 0.9, "PBEsol": 0.91, "RPBE": 0.78}, {"member": "Σ3 (112)[1-10] symmetric tilt boundary", "r²SCAN": 0.34, "PBEsol": 0.34, "RPBE": 0.32}, {"member": "Σ9 (114)[1-10] symmetric tilt boundary", "r²SCAN": 0.72, "PBEsol": 0.72, "RPBE": 0.63}, {"member": "Σ9 (111)/(-1-15)[1-10] asymmetric tilt boundary", "r²SCAN": 0.27, "PBEsol": 0.26, "RPBE": 0.25}, {"member": "Σ27 (115)[1-10] symmetric tilt boundary", "r²SCAN": 0.49, "PBEsol": 0.49, "RPBE": 0.42}, {"member": "Σ11 (332)[1-10] symmetric tilt boundary", "r²SCAN": 0.47, "PBEsol": 0.47, "RPBE": 0.32}, {"member": "Σ5 (001) twist boundary", "note": "For N as an interstitial, at the boundary: its highest hop along [310] moves 5 atoms at once, by 6.4 Å in all, in a cell only 8.0 Å wide, so its barrier may depend on that width.", "r²SCAN": 0.48, "PBEsol": 0.49, "RPBE": 0.42}, {"member": "Σ13 (320)[001] symmetric tilt boundary", "r²SCAN": 0.68, "PBEsol": 0.7, "RPBE": 0.53}, {"member": "Σ9 (221)[1-10] symmetric tilt boundary", "r²SCAN": 0.27, "PBEsol": 0.25, "RPBE": 0.21}, {"member": "Σ19 (331)[1-10] symmetric tilt boundary", "r²SCAN": 0.23, "PBEsol": 0.23, "RPBE": 0.16}, {"member": "Σ13 (431)[-111] symmetric tilt boundary", "r²SCAN": 0.57, "PBEsol": 0.6, "RPBE": 0.44}, {"member": "Σ13 (510)[001] symmetric tilt boundary", "r²SCAN": 0.52, "PBEsol": 0.49, "RPBE": 0.43}, {"member": "Σ7 (321)[-111] symmetric tilt boundary", "r²SCAN": 0.52, "PBEsol": 0.54, "RPBE": 0.48}, {"member": "Σ5 (310)[001] symmetric tilt boundary", "r²SCAN": 0.64, "PBEsol": 0.61, "RPBE": 0.56}, {"member": "Σ17 (410)[001] symmetric tilt boundary", "r²SCAN": 0.61, "PBEsol": 0.59, "RPBE": 0.48}, {"member": "Σ5 (210)[001] symmetric tilt boundary", "r²SCAN": 0.46, "PBEsol": 0.44, "RPBE": 0.39}], "agreement": {"margin": 0.05, "all methods": {"on_each_member's_sign": {"agree": 18, "disagree": 0}, "on_each_pair's_order": {"agree": 120, "disagree": 0, "too_close_to_tell": 33}}, "PBEsol against r²SCAN": {"on_each_member's_sign": {"agree": 18, "disagree": 0}, "on_each_pair's_order": {"agree": 128, "disagree": 0, "too_close_to_tell": 25}, "mean_difference": 0.0, "mean_absolute_difference_as_percent_of_the_mean_size": 2.5, "mean_absolute_difference_in_changes_between_members_as_percent_of_their_mean_size": 7.9}, "RPBE against r²SCAN": {"on_each_member's_sign": {"agree": 18, "disagree": 0}, "on_each_pair's_order": {"agree": 121, "disagree": 0, "too_close_to_tell": 32}, "mean_difference": -0.0911, "mean_absolute_difference_as_percent_of_the_mean_size": 16.0, "mean_absolute_difference_in_changes_between_members_as_percent_of_their_mean_size": 19.0}}}, {"quantity": "segregation energy of the lowest state, in eV (negative where it's bound)", "methods_and_checks": ["r²SCAN forms and saddles in the DFT code, from a learned potential's search, with the other methods as single points on those structures, scaled to their own lattices. They're at 0 K, with one defect in a small periodic cell. Each activation energy counts from the lowest state in its own cell, so a boundary that binds the mover can have a higher one than the crystal and still carry more. H, B, C, N and O were made to travel only as interstitials. This sort missed its lab check, of activation energies in metals. Differences between guests in one metal were off by 0.41 eV, or 148% of their measured size. Differences between metals' self-diffusion were off by 0.50 eV, or 54% of their measured size. Most guests' measurements are of the triple product, which includes segregation, and were compared with the route's top over the guest in the perfect crystal. The median of three of our higher-energy boundaries stood for a polycrystal. Each was taken in its easiest direction, though a real polycrystal needs the harder ones too."], "members": [{"member": "Σ3 (111)[1-10] symmetric tilt boundary", "r²SCAN": -0.09, "PBEsol": -0.09, "RPBE": -0.08}, {"member": "Σ11 (113)[1-10] symmetric tilt boundary", "r²SCAN": -0.6, "PBEsol": -0.62, "RPBE": -0.43}, {"member": "Σ7 (111) twist boundary", "note": "For N as an interstitial, at the boundary: at its highest point in either direction the two sides have sheared by 0.5 Å, which one defect couldn't do to a wide boundary, so that barrier may depend on the cell's width.", "r²SCAN": -0.66, "PBEsol": -0.66, "RPBE": -0.54}, {"member": "Σ3 (112)[1-10] symmetric tilt boundary", "r²SCAN": -0.39, "PBEsol": -0.39, "RPBE": -0.29}, {"member": "Σ9 (114)[1-10] symmetric tilt boundary", "r²SCAN": -0.54, "PBEsol": -0.53, "RPBE": -0.41}, {"member": "Σ9 (111)/(-1-15)[1-10] asymmetric tilt boundary", "r²SCAN": -0.51, "PBEsol": -0.5, "RPBE": -0.39}, {"member": "Σ27 (115)[1-10] symmetric tilt boundary", "r²SCAN": -0.63, "PBEsol": -0.61, "RPBE": -0.49}, {"member": "Σ11 (332)[1-10] symmetric tilt boundary", "r²SCAN": -0.72, "PBEsol": -0.75, "RPBE": -0.5}, {"member": "Σ5 (001) twist boundary", "note": "For N as an interstitial, at the boundary: its highest hop along [310] moves 5 atoms at once, by 6.4 Å in all, in a cell only 8.0 Å wide, so its barrier may depend on that width.", "r²SCAN": -0.66, "PBEsol": -0.67, "RPBE": -0.49}, {"member": "Σ13 (320)[001] symmetric tilt boundary", "r²SCAN": -0.78, "PBEsol": -0.79, "RPBE": -0.59}, {"member": "Σ9 (221)[1-10] symmetric tilt boundary", "r²SCAN": -0.58, "PBEsol": -0.61, "RPBE": -0.39}, {"member": "Σ19 (331)[1-10] symmetric tilt boundary", "r²SCAN": -0.7, "PBEsol": -0.74, "RPBE": -0.48}, {"member": "Σ13 (431)[-111] symmetric tilt boundary", "r²SCAN": -0.75, "PBEsol": -0.76, "RPBE": -0.54}, {"member": "Σ13 (510)[001] symmetric tilt boundary", "r²SCAN": -1.08, "PBEsol": -1.03, "RPBE": -0.84}, {"member": "Σ7 (321)[-111] symmetric tilt boundary", "r²SCAN": -0.58, "PBEsol": -0.56, "RPBE": -0.46}, {"member": "Σ5 (310)[001] symmetric tilt boundary", "r²SCAN": -0.92, "PBEsol": -0.88, "RPBE": -0.7}, {"member": "Σ17 (410)[001] symmetric tilt boundary", "r²SCAN": -1.07, "PBEsol": -1.02, "RPBE": -0.84}, {"member": "Σ5 (210)[001] symmetric tilt boundary", "r²SCAN": -0.78, "PBEsol": -0.75, "RPBE": -0.62}], "agreement": {"margin": 0.05, "all methods": {"on_each_member's_sign": {"agree": 18, "disagree": 0}, "on_each_pair's_order": {"agree": 110, "disagree": 1, "too_close_to_tell": 42}}, "PBEsol against r²SCAN": {"on_each_member's_sign": {"agree": 18, "disagree": 0}, "on_each_pair's_order": {"agree": 125, "disagree": 0, "too_close_to_tell": 28}, "mean_difference": 0.00444, "mean_absolute_difference_as_percent_of_the_mean_size": 3.2, "mean_absolute_difference_in_changes_between_members_as_percent_of_their_mean_size": 12.4}, "RPBE against r²SCAN": {"on_each_member's_sign": {"agree": 18, "disagree": 0}, "on_each_pair's_order": {"agree": 117, "disagree": 0, "too_close_to_tell": 36}, "mean_difference": 0.164, "mean_absolute_difference_as_percent_of_the_mean_size": 24.6, "mean_absolute_difference_in_changes_between_members_as_percent_of_their_mean_size": 25.9}}}, {"quantity": "activation energy in the easiest direction less the perfect crystal's, in eV", "methods_and_checks": ["r²SCAN forms and saddles in the DFT code, from a learned potential's search, with the other methods as single points on those structures, scaled to their own lattices. They're at 0 K, with one defect in a small periodic cell. Each activation energy counts from the lowest state in its own cell, so a boundary that binds the mover can have a higher one than the crystal and still carry more. H, B, C, N and O were made to travel only as interstitials. This sort missed its lab check, of activation energies in metals. Differences between guests in one metal were off by 0.41 eV, or 148% of their measured size. Differences between metals' self-diffusion were off by 0.50 eV, or 54% of their measured size. Most guests' measurements are of the triple product, which includes segregation, and were compared with the route's top over the guest in the perfect crystal. The median of three of our higher-energy boundaries stood for a polycrystal. Each was taken in its easiest direction, though a real polycrystal needs the harder ones too."], "members": [{"member": "Σ3 (111)[1-10] symmetric tilt boundary", "r²SCAN": 0.0, "PBEsol": 0.02, "RPBE": 0.09}, {"member": "Σ11 (113)[1-10] symmetric tilt boundary", "r²SCAN": -0.09, "PBEsol": -0.07, "RPBE": -0.03}, {"member": "Σ7 (111) twist boundary", "note": "For N as an interstitial, at the boundary: at its highest point in either direction the two sides have sheared by 0.5 Å, which one defect couldn't do to a wide boundary, so that barrier may depend on the cell's width.", "r²SCAN": -0.18, "PBEsol": -0.17, "RPBE": -0.08}, {"member": "Σ3 (112)[1-10] symmetric tilt boundary", "r²SCAN": -0.74, "PBEsol": -0.74, "RPBE": -0.54}, {"member": "Σ9 (114)[1-10] symmetric tilt boundary", "r²SCAN": -0.36, "PBEsol": -0.36, "RPBE": -0.24}, {"member": "Σ9 (111)/(-1-15)[1-10] asymmetric tilt boundary", "r²SCAN": -0.8, "PBEsol": -0.82, "RPBE": -0.61}, {"member": "Σ27 (115)[1-10] symmetric tilt boundary", "r²SCAN": -0.59, "PBEsol": -0.59, "RPBE": -0.44}, {"member": "Σ11 (332)[1-10] symmetric tilt boundary", "r²SCAN": -0.61, "PBEsol": -0.61, "RPBE": -0.54}, {"member": "Σ5 (001) twist boundary", "note": "For N as an interstitial, at the boundary: its highest hop along [310] moves 5 atoms at once, by 6.4 Å in all, in a cell only 8.0 Å wide, so its barrier may depend on that width.", "r²SCAN": -0.6, "PBEsol": -0.59, "RPBE": -0.44}, {"member": "Σ13 (320)[001] symmetric tilt boundary", "r²SCAN": -0.4, "PBEsol": -0.39, "RPBE": -0.33}, {"member": "Σ9 (221)[1-10] symmetric tilt boundary", "r²SCAN": -0.81, "PBEsol": -0.83, "RPBE": -0.65}, {"member": "Σ19 (331)[1-10] symmetric tilt boundary", "r²SCAN": -0.85, "PBEsol": -0.85, "RPBE": -0.7}, {"member": "Σ13 (431)[-111] symmetric tilt boundary", "r²SCAN": -0.51, "PBEsol": -0.48, "RPBE": -0.42}, {"member": "Σ13 (510)[001] symmetric tilt boundary", "r²SCAN": -0.56, "PBEsol": -0.59, "RPBE": -0.43}, {"member": "Σ7 (321)[-111] symmetric tilt boundary", "r²SCAN": -0.56, "PBEsol": -0.54, "RPBE": -0.38}, {"member": "Σ5 (310)[001] symmetric tilt boundary", "r²SCAN": -0.44, "PBEsol": -0.47, "RPBE": -0.3}, {"member": "Σ17 (410)[001] symmetric tilt boundary", "r²SCAN": -0.47, "PBEsol": -0.49, "RPBE": -0.38}, {"member": "Σ5 (210)[001] symmetric tilt boundary", "r²SCAN": -0.62, "PBEsol": -0.64, "RPBE": -0.47}], "agreement": {"margin": 0.05, "all methods": {"on_each_member's_sign": {"agree": 16, "disagree": 0, "too_close_to_tell": 2}, "on_each_pair's_order": {"agree": 120, "disagree": 0, "too_close_to_tell": 33}}, "PBEsol against r²SCAN": {"on_each_member's_sign": {"agree": 17, "disagree": 0, "too_close_to_tell": 1}, "on_each_pair's_order": {"agree": 128, "disagree": 0, "too_close_to_tell": 25}, "mean_difference": -0.00111, "mean_absolute_difference_as_percent_of_the_mean_size": 2.8, "mean_absolute_difference_in_changes_between_members_as_percent_of_their_mean_size": 7.8}, "RPBE against r²SCAN": {"on_each_member's_sign": {"agree": 16, "disagree": 0, "too_close_to_tell": 2}, "on_each_pair's_order": {"agree": 121, "disagree": 0, "too_close_to_tell": 32}, "mean_difference": 0.128, "mean_absolute_difference_as_percent_of_the_mean_size": 25.0, "mean_absolute_difference_in_changes_between_members_as_percent_of_their_mean_size": 18.7}}}, {"quantity": "activation energy of that mover's dilute flux in the easiest direction less the perfect crystal's, in eV (with the segregation energy counted)", "methods_and_checks": ["r²SCAN forms and saddles in the DFT code, from a learned potential's search, with the other methods as single points on those structures, scaled to their own lattices. They're at 0 K, with one defect in a small periodic cell. Each activation energy counts from the lowest state in its own cell, so a boundary that binds the mover can have a higher one than the crystal and still carry more. H, B, C, N and O were made to travel only as interstitials. This sort missed its lab check, of activation energies in metals. Differences between guests in one metal were off by 0.41 eV, or 148% of their measured size. Differences between metals' self-diffusion were off by 0.50 eV, or 54% of their measured size. Most guests' measurements are of the triple product, which includes segregation, and were compared with the route's top over the guest in the perfect crystal. The median of three of our higher-energy boundaries stood for a polycrystal. Each was taken in its easiest direction, though a real polycrystal needs the harder ones too."], "members": [{"member": "Σ3 (111)[1-10] symmetric tilt boundary", "r²SCAN": -0.09, "PBEsol": -0.06, "RPBE": 0.02}, {"member": "Σ11 (113)[1-10] symmetric tilt boundary", "r²SCAN": -0.69, "PBEsol": -0.69, "RPBE": -0.47}, {"member": "Σ7 (111) twist boundary", "note": "For N as an interstitial, at the boundary: at its highest point in either direction the two sides have sheared by 0.5 Å, which one defect couldn't do to a wide boundary, so that barrier may depend on the cell's width.", "r²SCAN": -0.84, "PBEsol": -0.83, "RPBE": -0.62}, {"member": "Σ3 (112)[1-10] symmetric tilt boundary", "r²SCAN": -1.12, "PBEsol": -1.12, "RPBE": -0.83}, {"member": "Σ9 (114)[1-10] symmetric tilt boundary", "r²SCAN": -0.9, "PBEsol": -0.9, "RPBE": -0.65}, {"member": "Σ9 (111)/(-1-15)[1-10] asymmetric tilt boundary", "r²SCAN": -1.31, "PBEsol": -1.32, "RPBE": -0.99}, {"member": "Σ27 (115)[1-10] symmetric tilt boundary", "r²SCAN": -1.21, "PBEsol": -1.21, "RPBE": -0.93}, {"member": "Σ11 (332)[1-10] symmetric tilt boundary", "r²SCAN": -1.33, "PBEsol": -1.36, "RPBE": -1.04}, {"member": "Σ5 (001) twist boundary", "note": "For N as an interstitial, at the boundary: its highest hop along [310] moves 5 atoms at once, by 6.4 Å in all, in a cell only 8.0 Å wide, so its barrier may depend on that width.", "r²SCAN": -1.26, "PBEsol": -1.26, "RPBE": -0.93}, {"member": "Σ13 (320)[001] symmetric tilt boundary", "r²SCAN": -1.18, "PBEsol": -1.17, "RPBE": -0.92}, {"member": "Σ9 (221)[1-10] symmetric tilt boundary", "r²SCAN": -1.39, "PBEsol": -1.44, "RPBE": -1.04}, {"member": "Σ19 (331)[1-10] symmetric tilt boundary", "r²SCAN": -1.55, "PBEsol": -1.59, "RPBE": -1.18}, {"member": "Σ13 (431)[-111] symmetric tilt boundary", "r²SCAN": -1.26, "PBEsol": -1.25, "RPBE": -0.96}, {"member": "Σ13 (510)[001] symmetric tilt boundary", "r²SCAN": -1.64, "PBEsol": -1.62, "RPBE": -1.27}, {"member": "Σ7 (321)[-111] symmetric tilt boundary", "r²SCAN": -1.13, "PBEsol": -1.1, "RPBE": -0.83}, {"member": "Σ5 (310)[001] symmetric tilt boundary", "r²SCAN": -1.36, "PBEsol": -1.35, "RPBE": -1.0}, {"member": "Σ17 (410)[001] symmetric tilt boundary", "r²SCAN": -1.54, "PBEsol": -1.51, "RPBE": -1.22}, {"member": "Σ5 (210)[001] symmetric tilt boundary", "r²SCAN": -1.39, "PBEsol": -1.39, "RPBE": -1.08}], "agreement": {"margin": 0.05, "all methods": {"on_each_member's_sign": {"agree": 17, "disagree": 0, "too_close_to_tell": 1}, "on_each_pair's_order": {"agree": 128, "disagree": 0, "too_close_to_tell": 25}}, "PBEsol against r²SCAN": {"on_each_member's_sign": {"agree": 18, "disagree": 0}, "on_each_pair's_order": {"agree": 135, "disagree": 0, "too_close_to_tell": 18}, "mean_difference": 0.00111, "mean_absolute_difference_as_percent_of_the_mean_size": 1.3, "mean_absolute_difference_in_changes_between_members_as_percent_of_their_mean_size": 6.4}, "RPBE against r²SCAN": {"on_each_member's_sign": {"agree": 17, "disagree": 0, "too_close_to_tell": 1}, "on_each_pair's_order": {"agree": 130, "disagree": 0, "too_close_to_tell": 23}, "mean_difference": 0.292, "mean_absolute_difference_as_percent_of_the_mean_size": 24.8, "mean_absolute_difference_in_changes_between_members_as_percent_of_their_mean_size": 18.2}}}]}